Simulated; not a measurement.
{"formula": "BaZnGa3", "space_group": "I4mm", "property": "Bader charges", "method": {"name": "r²SCAN, with Bader's analysis of the density", "program": "our DFT code", "known_error": "In our tests on over 100 crystals, our DFT code's and VASP's mean charges of an element differed by 0.01 e in the median, and by about 0.3 e at most, in perchlorates, where our DFT code's match a calculation with all the electrons."}, "notes": ["Sites are numbered by element in the order of the structure's list, and are given only where an element's atoms differ by 0.05 e or more.", "A Bader charge is not an oxidation state: in a salt it's usually smaller, and in an alloy it also counts how the atoms share the space.", "Our own script averages the atoms' charges, and gives any maximum of the density on a bond between two like atoms of a non-metal or metalloid to those atoms.", "Electrons between the atoms, as in an electride, count as an atom's unless the density has a maximum there."], "values": {"mean_charges_e": {"Ba": 1.2, "Zn": -0.26, "Ga": -0.31}, "charges_of_unlike_sites_e": {"Ga1": -0.43, "Ga2": -0.25}, "mean_basin_volumes_Å3": {"Ba": 26.0, "Zn": 19.2, "Ga": 21.7}}, "structure": {"cell": {"a": 4.494, "c": 10.939}, "sites": [["Ba", "2a", 0, 0, 0], ["Zn", "2a", 0, 0, 0.3791], ["Ga", "2a", 0, 0, 0.6198], ["Ga", "4b", 0, 0.5, 0.2537]], "relaxed_in": "r²SCAN", "starting_structure": "a guess, made by putting other elements into another crystal's structure, and relaxing or resizing it with learned potentials"}, "ground_state": {"method": "r²SCAN", "program": "our DFT code", "energy_above_hull_meV_per_atom": 13, "magnetic_order": "none"}, "run_times": {"this_property": ["Our DFT code, r²SCAN single point with Bader charges (5 atoms, 864 k-points): 21 s on 4 vCPUs (AMD EPYC)."]}}